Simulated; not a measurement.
{"formula": "BeAs2", "space_group": "C2/c", "property": "quasiparticle band gap", "method": {"name": "G₀W₀ from r²SCAN, without phonons or spin–orbit coupling, but for the values that name the coupling", "program": "dft", "known_error": "In our tests on 44 semiconductors without heavy atoms, none an oxide, G₀W₀ from r²SCAN missed the measured band gap by 0.15 eV on average, and was more often too wide."}, "notes": ["For the gap with spin–orbit coupling, each band edge is moved as the coupling moves it in r²SCAN.", "The DFT code gives the quasiparticle levels, and our own scripts extrapolate them in plane waves and k-points and interpolate them onto a denser mesh of k-points.", "Coordinates of k are in the reciprocal axes of the conventional cell."], "caution": "Some of these results are doubtful; see the notes after them.", "values": {"band_gap_eV": 1.21, "gap_type": "direct, or nearly so", "valence_top_at": "Γ", "conduction_bottom_at": "Γ", "least_direct_gap_eV": 1.21, "numerical_error_eV": 0.07, "quasiparticle_weight_at_valence_top": 0.76, "quasiparticle_weight_at_conduction_bottom": 0.77, "gap_between_the_same_states_in_r²SCAN_eV": 0.63, "gap_between_the_same_states_with_bare_exchange_eV": 5.6, "band_gap_with_spin_orbit_eV": 1.13, "least_direct_gap_with_spin_orbit_eV": 1.13}, "structure": {"cell": {"a": 10.694, "b": 10.692, "c": 8.369, "beta": 108.61}, "sites": [["Be", "8f", 0.0826, 0.1862, 0.0755], ["Be", "8f", 0.17, 0.4389, 0.4242], ["As", "4e", 0, 0.0746, 0.25], ["As", "4e", 0, 0.5503, 0.25], ["As", "8f", 0.0798, 0.3125, 0.5705], ["As", "8f", 0.1691, 0.0627, 0.9273], ["As", "8f", 0.2381, 0.3122, 0.2504]], "relaxed_in": "r²SCAN", "starting_structure": "a guess, made by putting other elements into another crystal's structure, and relaxing or resizing it with learned potentials"}, "ground_state": {"method": "r²SCAN", "program": "dft", "energy_above_hull_meV_per_atom": 0, "band_gap_eV": 0.63, "magnetic_order": "none"}, "notes_on_the_results": {"notes": ["Other k-points, in another valley or along a flat band, lie so near an edge in energy that whether the gap is direct is too close to tell. Taken at face value, the conduction band is 0.03 eV higher at a point near k = (0.29, 0, 0.41) than at Γ.", "On 16 k-points, with the screening and the empty bands cut off at 100 eV, G₀W₀'s gap is an unconverged 1.08 eV. Extrapolating the mesh, from 8 and 16 points, changes that by +0.05 eV. Extrapolating the basis, by runs with harder PAW files and cutoffs of up to 260 eV on a coarser mesh, and by a remainder that is fitted to higher cutoffs in small cells, changes it by +0.08 eV. The numerical error is about ±0.07 eV, mostly from the basis."]}, "run_times": {"this_property": ["G₀W₀@r²SCAN quasiparticle energies with their ground state, 3 runs (24 atoms): from 29 s (2×2×2 k-mesh, 1,158 bands, 100 eV screening cutoff) to 78 s (1 k-point, 4,453 bands, 260 eV screening cutoff) on 16 vCPUs (AMD EPYC), summing to 2.5 min.", "G₀W₀@r²SCAN quasiparticle energies with their ground state, 3 runs (24 atoms, 1 k-point): from 17 s (1,158 bands, 100 eV screening cutoff) to 90 s (2,318 bands, 165 eV screening cutoff) on 4 vCPUs (AMD EPYC), summing to 2.5 min.", "r²SCAN single point with band energies (24 atoms, 48 k-points, bands at 3 k-points): 7 s on 16 vCPUs (AMD EPYC).", "r²SCAN+SOC single point with band energies (24 atoms, 45 k-points, with a search for the band edges over many further k-points): 44 s on 16 vCPUs (AMD EPYC).", "Together these used 64 vCPU-minutes."]}}